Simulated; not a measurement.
{"material": "Ibam SiSe₂(010) on Pbca PdSe₂(001)", "family": "junctions of semiconductors and insulators", "design": {"substrate": "PdSe2", "film": "SiSe2", "fit": 1}, "method": "One abrupt interface between two stoichiometric slabs in vacuum, at 0 K, with the film strained to the substrate. Indices are on the axes of each space group's standard setting. Each crystal was relaxed beforehand in r²SCAN+rVV10 in VASP. The learned potential PET-MAD ranked its faces and endings, and with D3 chose the arrangement, and but for magnetic metals and some other magnets set the film's thinning and inner displacements and each slab's far face, which DFT holds as they are. r²SCAN+rVV10 in our DFT code (PAW, 480 eV, dipole correction) relaxed up to 6 Å on each side of the interface, and the same atoms of each slab alone, for up to three pairs of endings. The values are those of the pair with the highest work of separation less the cost of its two cuts, which is the potential's less what the bare slabs gain in DFT. Band edges are those of the unstrained bulk crystals in HSE06, plus any spin–orbit shift, lined up by the atoms' potentials in each slab's middle, and followed to the interface along any field there. The spin–orbit shifts of PdSe₂ are HSE06's own, on that build. They're how far the whole zone's edges move, against the mean potential, when the coupling is turned on. The spin–orbit shifts of SiSe₂ are from r²SCAN in VASP.", "check_against_measurements": {"summary": "The valence offsets were compared with published measurements on 103 pairs, whatever face was measured, and the conduction offsets on 40, many of them derived from measured gaps. They were 0.91 and 0.93 eV off (root mean square). Half of the valence offsets were within 0.38 eV, but 19 missed by over 1 eV, and the worst by 3.9 eV. Sorted afterwards, those with a face that is said to be made neutral by a partly filled plane, or with a warning of a field, did no better than predicting no change, and those with a gap of over 6 eV were about 1.2 eV off. The work and the dipole are unchecked. About a fifth of the library was added after this comparison: most of its magnets, ordered alloys and semimetals, every crystal of over 24 atoms, and those with Pr, Nd or a noble gas.", "properties": {"valence offset": {"bar": "missed, with a mean error in a change of 0.92 eV, against a bar of 0.35 and 1.76 for predicting no change", "least_change_taken_as_resolved": "0.95 eV"}, "conduction offset": {"bar": "missed, with a mean error in a change of 0.70 eV, against a bar of 0.35 and 1.42 for predicting no change", "least_change_taken_as_resolved": "0.95 eV"}}}, "known_limit": "Our DFT code often warns that a k-mesh, which is shifted off Γ, lacks the crystal's symmetry. For 107 bulk crystals with that warning, the HSE06 gaps were within 0.1 eV of VASP's. Its effect on the slabs is untested.", "warnings": ["Nothing tests how far the two crystals would react in time, or whether this interface could be grown. Other faces, endings or oxygen contents can give very different values."], "caution": "Some of these results are doubtful; see the notes after them.", "substrate": {"formula": "PdSe2", "space_group": "Pbca", "lattice_lengths_A": [5.777, 5.901, 7.745], "face": "(001)", "cells_in_the_ending": 1, "outer_planes_before_relaxing": "Se₂, Pd₂ at 0.7 Å, Se₂ at 1.4 Å", "on_the_relaxed_bare_face": "each element's outermost atom lies at a depth of 0.0 Å for Se and 0.8 Å for Pd", "hse06_gap_eV": 0.6, "r2scan_rvv10_gap_without_spin_orbit_coupling_eV": 0.07, "spin_orbit_coupling_included": true, "bare_ionisation_energy_eV": 5.09, "bare_electron_affinity_eV": 4.49}, "film": {"formula": "SiSe2", "space_group": "Ibam", "lattice_lengths_A": [6.008, 9.642, 5.851], "face": "(010)", "cells_in_the_ending": 1, "outer_planes_before_relaxing": "Se₂, Si₂ at 1.2 Å, Se₂ at 2.4 Å", "on_the_relaxed_bare_face": "each element's outermost atom lies at a depth of 0.0 Å for Se and 1.2 Å for Si", "note": "The lattice lengths are the unstrained crystal's, and the bare levels the strained film's.", "hse06_gap_eV": 2.65, "r2scan_rvv10_gap_without_spin_orbit_coupling_eV": 2.04, "spin_orbit_coupling_included": true, "bare_ionisation_energy_eV": 6.19, "bare_electron_affinity_eV": 3.54}, "fit": "1 cell of SiSe₂(010) on 1 of PdSe₂(001), with [001] along [100], in 34.1 Å² and 60 atoms; the film is strained by −1.3% and −1.8% in the plane and +3.4% along its normal", "values": {"valence_offset_eV": -1.33, "conduction_offset_eV": 0.73, "work_of_separation_J_per_m2": 0.29, "shortest_distance_across_A": 3.38, "interface_dipole_eV": -0.21, "alignment": "straddling (type I), with the lower conduction edge in PdSe₂ and the higher valence edge in PdSe₂"}, "standard_errors": {}, "definitions": {"valence_offset_eV": "The film's valence edge less the substrate's.", "conduction_offset_eV": "The film's conduction edge less the substrate's.", "work_of_separation_J_per_m2": "The energy to part the interface into two relaxed slabs, with the film still strained.", "shortest_distance_across_A": "The shortest distance between an atom of the substrate and one of the film.", "interface_dipole_eV": "How far joining raises the film's levels against the substrate's, from where a common vacuum level puts them."}, "search": ["the learned potential PET-MAD, with D3's dispersion, relaxed 32 placings, and has a work of separation of 0.29 J/m² for this one", "PdSe₂ ends, before relaxing and in one cell of its face, in Se₂, Pd₂ at 0.7 Å, Se₂ at 1.4 Å", "SiSe₂ ends, before relaxing and in one cell of its face, in Se₂, Si₂ at 1.2 Å, Se₂ at 2.4 Å"], "other_endings": [], "bonding": "shortest distance across 3.38 Å (Se–Se, the film's atom first); contacts within 1.17 times their covalent radii and 0.7 Å of both atoms' shortest: none", "structure": {"cell_A": [[5.777, 0.0, 0.0], [0.0, 5.901, 0.0], [0.0, 0.0, 53.76]], "symbols": "Se Se Pd Pd Se Se Se Se Pd Pd Se Se Se Se Pd Pd Se Se Se Se Pd Pd Se Se Se Se Pd Pd Se Se Se Se Pd Pd Se Se Se Se Si Si Se Se Se Se Si Si Se Se Se Se Si Si Se Se Se Se Si Si Se Se", "substrate_atoms": 36, "positions_from_the_learned_potential_A": [[5.14, 5.23, 6.51], [3.53, 2.28, 6.51], [2.92, 0.04, 7.3], [5.75, 2.99, 7.3], [0.64, 0.72, 7.95], [2.25, 3.67, 7.96], [3.53, 0.69, 10.32], [5.13, 3.64, 10.32], [0.0, 0.0, 11.03], [2.89, 2.95, 11.03], [2.24, 5.2, 11.75], [0.65, 2.25, 11.75], [5.13, 5.2, 14.18], [3.53, 2.25, 14.18], [2.89, 0.0, 14.9], [0.0, 2.95, 14.9], [0.65, 0.7, 15.62], [2.24, 3.65, 15.62], [3.53, 0.7, 18.05], [5.13, 3.65, 18.05], [0.0, 0.0, 18.77], [2.89, 2.95, 18.77], [2.24, 5.2, 19.49], [0.65, 2.25, 19.49], [5.13, 5.2, 21.92], [3.53, 2.25, 21.92], [2.89, 0.0, 22.64], [0.0, 2.95, 22.64], [0.64, 0.69, 23.35], [2.24, 3.64, 23.35], [3.54, 0.71, 25.7], [5.13, 3.65, 25.72], [0.02, 0.02, 26.36], [2.87, 2.97, 26.4], [2.26, 5.22, 27.14], [0.64, 2.25, 27.15], [3.23, 5.3, 47.25], [0.33, 1.9, 47.25], [1.78, 0.65, 46.02], [4.67, 0.65, 46.01], [3.22, 1.91, 44.79], [0.34, 5.29, 44.79], [0.34, 2.35, 42.26], [3.23, 4.84, 42.26], [4.67, 3.59, 41.02], [1.79, 3.59, 41.02], [0.34, 4.84, 39.78], [3.23, 2.35, 39.78], [3.23, 5.3, 37.28], [0.34, 1.89, 37.28], [1.79, 0.64, 36.04], [4.68, 0.64, 36.03], [3.23, 1.89, 34.8], [0.34, 5.3, 34.79], [0.35, 2.32, 32.27], [3.23, 4.87, 32.32], [4.68, 3.61, 31.09], [1.79, 3.62, 31.08], [0.33, 4.93, 29.91], [3.24, 2.38, 29.82]], "relaxed_positions_A": [[5.14, 5.23, 6.51], [3.53, 2.28, 6.51], [2.92, 0.04, 7.3], [5.75, 2.99, 7.3], [0.64, 0.72, 7.95], [2.25, 3.67, 7.96], [3.53, 0.69, 10.32], [5.13, 3.64, 10.32], [0.0, 0.0, 11.03], [2.89, 2.95, 11.03], [2.24, 5.2, 11.75], [0.65, 2.25, 11.75], [5.13, 5.2, 14.18], [3.53, 2.25, 14.18], [2.89, 0.0, 14.9], [0.0, 2.95, 14.9], [0.65, 0.7, 15.62], [2.24, 3.65, 15.62], [3.53, 0.7, 18.05], [5.13, 3.65, 18.05], [0.0, 0.0, 18.77], [2.89, 2.95, 18.77], [2.24, 5.2, 19.49], [0.65, 2.25, 19.49], [5.13, 5.2, 21.92], [3.53, 2.25, 21.92], [2.89, 0.0, 22.64], [0.0, 2.95, 22.64], [0.65, 0.7, 23.36], [2.24, 3.65, 23.36], [3.55, 0.72, 25.73], [5.14, 3.66, 25.76], [0.03, 0.02, 26.4], [2.88, 2.97, 26.43], [2.26, 5.22, 27.17], [0.65, 2.25, 27.18], [3.22, 5.3, 47.23], [0.33, 1.9, 47.23], [1.78, 0.65, 46.0], [4.67, 0.65, 45.99], [3.22, 1.91, 44.77], [0.34, 5.29, 44.77], [0.34, 2.35, 42.24], [3.23, 4.84, 42.24], [4.67, 3.59, 41.0], [1.78, 3.59, 41.0], [0.33, 4.84, 39.76], [3.23, 2.35, 39.76], [3.23, 5.3, 37.26], [0.34, 1.89, 37.26], [1.78, 0.64, 36.02], [4.67, 0.64, 36.01], [3.22, 1.89, 34.78], [0.34, 5.3, 34.77], [0.34, 2.31, 32.28], [3.22, 4.88, 32.33], [4.66, 3.61, 31.1], [1.78, 3.62, 31.09], [0.32, 4.93, 29.92], [3.23, 2.37, 29.84]], "largest_force_eV_per_A": 0.015}, "notes_on_the_results": {"warnings": ["The comparison with measurements had no search of the whole zone, and took every spin–orbit shift from r²SCAN, so it doesn't test how the edges of PdSe₂ are found here."]}, "run_times": ["structure search with the learned potential PET-MAD and D3 (60 atoms): 133 s on 16 vCPUs (AMD EPYC).", "r²SCAN+rVV10 potentials and edges of a bulk crystal in our DFT code, 2 runs (6 to 12 atoms): 6 to 7 s each on 16 vCPUs (AMD EPYC).", "HSE06 band edges of a bulk crystal in our DFT code, 2 runs (6 to 12 atoms): 11 to 19 s each on 16 vCPUs (AMD EPYC).", "r²SCAN+rVV10 relaxation of a slab in our DFT code, 3 runs (24 to 60 atoms): 34 to 188 s each on 16 vCPUs (Intel Xeon).", "r²SCAN+rVV10 single point of a slab in our DFT code, 3 runs (24 to 60 atoms): 27 to 106 s each on 16 vCPUs (Intel Xeon).", "HSE06 band edges of PdSe₂, at listed points and over the zone, in our DFT code (12 atoms): 21 s on 16 vCPUs (AMD EPYC).", "HSE06 band edges of PdSe₂ over the zone, without and with spin–orbit coupling, each started from r²SCAN, in our DFT code (12 atoms): 339 s on 16 vCPUs (Intel Xeon).", "HSE06 band edges of SiSe₂, at listed points and over the zone, in our DFT code (6 atoms): 18 s on 16 vCPUs (Intel Xeon)."]}